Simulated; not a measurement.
{"reaction": "Ni(CH2CHCH2)2 + N2H4 → Ni(CH2CHCH2)(NH2NH) + CH3CHCH2", "what": "Protolysis in the gas: the NH2NH of N2H4 takes the place of CH2CHCH2 on Ni, and that leaves with its H.", "abbreviations": {"CH2CHCH2": "allyl"}, "about": "One reaction of two uncharged molecules in the gas. The first is a precursor for atomic layer or chemical vapour deposition, a fragment of one or the product of its earlier exchanges, and the other a co-reactant, etchant, by-product or radical that it may meet. Such reactions run where doses overlap, and are only analogues of those on a surface. The reaction was listed by rule, so the same pair may react faster in another way, and its molecules may never have been made. Each is taken as a monomer, though some, such as BH3 and many of Al's, dimerise. Formulas show which atoms are joined, and no multiple bonds.", "method": {"program": "PySCF 2.15.1, in Gaussian basis sets with density fitting. Elements beyond Kr have scalar-relativistic core potentials, and lighter ones no relativity.", "search": "The learned potential OrbMol-v2 searched each molecule's shapes, conformers and spins. It sought the path from random guesses with the bonds half made, and by drawing the free molecules together, and followed each saddle down on both sides. Isomers of one complex are taken to interconvert freely.", "structures": "The lowest few forms of each molecule and the lowest path's saddles were relaxed in ωB97X-D3(BJ), in def2-TZVP with def2-SVP on C and H. So were that path's intermediates, and the reactants' complex and the deepest one where the potential binds them by over 34 kJ/mol, in one whole spin. That functional also gave the harmonic vibrations (by finite differences), the dipoles, the Mayer bond orders and the Hirshfeld charges, whose free atoms are spherical, spin-restricted Hartree–Fock ones.", "energies": "Single points on those structures in def2-TZVPD, with no counterpoise correction. ωB97M-V is the main method, and each molecule has the spin that is lowest in it. Open shells are unrestricted, and so is a singlet saddle, pair's complex or molecule with a partly filled d shell, where ωB97X-D3(BJ) finds that lower. Those states were tested for stability only in that functional, from which the others start. The d⁰ molecules of Cr, Ru and Os were tested too, unless a doubt says otherwise, but are taken as open shells only where all four functionals prefer that by 8 kJ/mol or more, since exact exchange favours it. Other singlet molecules are restricted and untested. r²SCAN has no exact exchange, and usually puts barriers too low. Spin–orbit coupling is left out, but for the levels of free O, OH and halogen atoms, which are from separate first-order PBE0 runs in our DFT code.", "CCSD(T)": "On restricted Hartree–Fock orbitals with a frozen core, in def2-TZVPP, plus MP2's change on going to def2-QZVPP. It isn't extrapolated to a complete basis. Transition metals' outer s and p shells, and the d shells of Ga to Br and In to I, are correlated in these valence bases with no counterpoise correction, which overbinds their saddles and complexes (by up to 26 kJ/mol, or 39%, in a few tests in MP2).", "thermal_terms": "Ideal gases at 1 bar, of rigid rotors with unscaled harmonic vibrations, each in one conformer. The entropy of modes under about 100 cm⁻¹ is damped by Grimme's formula. All the methods share these terms.", "rates": "Transition-state theory from the free reactants over each saddle, with Eckart's tunnelling. That is in series with their meeting, as hard spheres 5 Å across, and with the products' parting, by detailed balance with such a meeting (or for a single product, with its falling apart at kT/h). They're forward rates, in the limit of high pressure, with any complex in a steady state. An error of 10 kJ/mol changes one eightfold at 300 °C. The shared entropies' error can be tenfold too, and isn't in the spread."}, "known_errors": ["Against measurements on small molecules, ωB97M-V missed three of our five marks. Its reaction enthalpies are off by 7 kJ/mol on average (8%) in 27 cases with no transition metal, which passed, and by 20 (24%) in 14 with one, which missed. Its 16 rates of abstraction are off threefold on average, which passed. Its 12 other rates are off twentyfold, and their changes between like cases by 106%, which missed. The worst are its only two of transition metals: Ti(NMe2)4 with NH3 is ten million times too slow, for no known reason, and Fe(CO)4 with H2, which changes spin, 20,000 times too fast. Its 20 activation energies are off by 7 kJ/mol (42%), which missed. In that order CCSD(T), which lacks that Ti case, is off by 6%, 16%, elevenfold, eightfold and 21%. Four more cases have no calculated rate. Nearly all the rates are of silanes and germanes, and none is of Mo, W, Ru, Rh or Ir, nor of an exchange between centres, a silylation, an addition to an oxo or a transfer of O.", "In 47 random cases with a rate, most of them small, a separate search from other random starts gave one over ten times higher in 1 (2%), by 300,000 times, and over ten times lower in 2.", "DFT refines only the potential's lowest saddle for a stage, unless that fails. "], "molecules": {"Ni(CH2CHCH2)2": {"spin": "singlet", "reacting_bonds": ["Ni–C 1.97 Å, order 0.49; summed over that group's 3 donor atoms, 1.75"], "charges_e": ["Ni +0.10"], "dipole_D": 0.0, "symmetry_number": 2}, "N2H4": {"spin": "singlet", "reacting_bonds": ["H–N 1.02 Å, order 0.99"], "dipole_D": 2.04, "symmetry_number": 2}, "Ni(CH2CHCH2)(NH2NH)": {"spin": "singlet", "reacting_bonds": ["Ni–N 1.85 Å, order 0.76; summed over that group's 2 donor atoms, 1.30"], "charges_e": ["Ni +0.09"], "dipole_D": 2.89, "symmetry_number": 1}, "CH3CHCH2": {"spin": "singlet", "reacting_bonds": ["H–C 1.10 Å, order 0.96"], "dipole_D": 0.39, "symmetry_number": 1}}, "reaction_enthalpy_at_298_K_kJ_mol": {"ωB97M-V": 11.5, "PW6B95-D3(BJ)": 10.3, "PBE0-D3(BJ)": 14.9, "r²SCAN-D4": 12.4, "CCSD(T)": 15.2, "range": "4.9 kJ/mol, 38% of their mean size", "signs": "agree"}, "of_which_zero_point_kJ_mol": -0.8, "reaction_entropy_at_298_K_J_mol_K": 22.1, "ωB97M-V_reaction_free_energy_at_1_bar_kJ_mol": {"100 °C": 3.2, "200 °C": 0.9, "300 °C": -1.3, "400 °C": -3.6}, "paths": [{"whole_spin": "singlet", "tries": 160, "path": "The lowest found. A lower one may exist.", "stages": [{"saddle_between": "the reactants' complex and the products' complex, by descents on the potential, whose saddle is like this one", "imaginary_mode_cm-1": "1210i", "enthalpy_over_the_free_reactants_at_298_K_kJ_mol": {"ωB97M-V": 69.5, "PW6B95-D3(BJ)": 69.9, "PBE0-D3(BJ)": 53.1, "r²SCAN-D4": 39.7, "range": "30.2 kJ/mol, 52% of their mean size", "signs": "agree"}, "of_which_zero_point_kJ_mol": -8.4, "entropy_at_298_K_J_mol_K": -153.8, "parting": ["Ni–C 2.12 Å, order 0.51; summed over that group's 3 donor atoms, 0.74", "H–N 1.41 Å, order 0.33"], "forming": ["Ni–N 1.89 Å, order 0.68; summed over that group's 2 donor atoms, 0.73", "H–C 1.30 Å, order 0.64"], "charge_on_the_first_reactants_atoms_e": 0.0, "structure_Å": "Ni 0.00 0.00 0.00; C 0.83 1.20 -1.54; H 1.56 0.49 -1.95; H -0.02 1.43 -2.19; C 1.28 2.18 -0.67; H 0.57 2.98 -0.42; C 2.51 2.15 0.06; H 3.37 1.71 -0.48; H 2.78 3.05 0.62; C -1.14 -1.14 1.16; H -0.75 -2.02 1.67; H -1.60 -0.39 1.81; C -1.55 -1.24 -0.19; H -1.34 -2.17 -0.74; C -1.82 -0.07 -0.91; H -1.95 -0.12 -1.99; H -2.29 0.79 -0.41; N 1.49 -0.04 1.15; H 2.15 1.16 0.83; H 1.30 -0.09 2.15; N 2.41 -1.12 0.88; H 1.89 -1.93 0.55; H 2.99 -0.83 0.10"}]}], "rates": {"°C": [100, 200, 300, 400], "log10_rate_constant_cm3_per_molecule_and_s": {"ωB97M-V": [-23.8, -21.8, -20.4, -19.4], "PW6B95-D3(BJ)": [-23.8, -21.8, -20.5, -19.5], "PBE0-D3(BJ)": [-21.5, -20.0, -18.9, -18.2], "r²SCAN-D4": [-19.7, -18.5, -17.7, -17.1], "range": [4.1, 3.3, 2.8, 2.4]}, "ωB97M-V_log10_chance_per_collision": [-14.4, -12.5, -11.2, -10.2], "ωB97M-V_limited_at_300_°C_by": "a saddle", "ωB97M-V_tunnelling_factor_at_the_highest_saddle": [2.9, 1.9, 1.5, 1.4]}, "doubts": ["Some of these results are doubtful; see the notes after them."], "notes_on_the_results": {"doubts": ["CCSD(T) is unsure for Ni(CH2CHCH2)2, whose T1 diagnostic is 0.046.", "CCSD(T) is unsure for Ni(CH2CHCH2)(NH2NH), whose T1 diagnostic is 0.049."]}, "run_times": ["search over shapes, conformers and spins, with the learned potential OrbMol-v2, 4 runs (6 to 17 atoms): 16 to 75 s each on 4 vCPUs (AMD EPYC).", "ωB97X-D3(BJ) relaxations and vibrations, and single points in four functionals, in PySCF, 2 runs (14 to 17 atoms): 743 to 922 s each on 8 vCPUs (Intel Xeon).", "ωB97X-D3(BJ) relaxations and vibrations, and single points in four functionals, in PySCF, 2 runs (6 to 9 atoms): 35 to 117 s each on 4 vCPUs (AMD EPYC).", "search for a reaction's path, with the learned potential OrbMol-v2, 2 runs (23 atoms): 865 to 1,187 s each on 16 vCPUs (AMD EPYC).", "ωB97X-D3(BJ) saddle search and vibrations, and single points in four functionals, in PySCF (23 atoms): 2,535 s on 8 vCPUs (AMD EPYC).", "CCSD(T) in a triple-zeta basis, and MP2 in that and a quadruple-zeta one, in PySCF (17 atoms): 2,393 s on 32 vCPUs (AMD EPYC).", "CCSD(T) in a triple-zeta basis, and MP2 in that and a quadruple-zeta one, in PySCF, 2 runs (6 to 9 atoms): 22 to 78 s each on 4 vCPUs (AMD EPYC, Intel Xeon).", "CCSD(T) in a triple-zeta basis, and MP2 in that and a quadruple-zeta one, in PySCF (14 atoms): 1,359 s on 16 vCPUs (AMD EPYC)."]}